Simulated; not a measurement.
{"formula": "(H3O)2HfF6", "space_group": "C2/c", "property": "effective masses", "method": {"name": "r²SCAN+rVV10 without spin–orbit coupling or phonons, as the bare bands' conductivity masses, averaged over each edge's carriers at 300 K", "program": "The DFT code and BoltzTraP2 26.3.1"}, "notes": ["A carrier's mass is the harmonic mean over directions.", "The distance to the next band is the least at one k-point, among the states within 0.1 eV of the edge.", "A density-of-states mass gives the effective density of states at 300 K, and can lie under the conductivity mass where a band isn't parabolic.", "Values are capped at 50 mₑ. A heavier mass is only rough, and the interpolation's noise can make it far too light.", "Coordinates of k are in the reciprocal axes of the conventional cell.", "The remaining notes are on the crystal's structure and ground state.", "The gap in r²SCAN+rVV10 is typically 20 to 30% too narrow, by our tests."], "caution": "Some of these results are doubtful; see the notes after them.", "structure": {"cell": {"a": 6.882, "b": 12.464, "c": 6.616, "beta": 109.41}, "sites": [["Hf", "4e", 0, 0.0497, 0.25], ["O", "8f", 0.0689, 0.323, 0.0014], ["H", "8f", 0.0847, 0.3194, 0.5726], ["H", "8f", 0.1159, 0.2692, 0.121], ["H", "8f", 0.116, 0.3983, 0.0559], ["F", "8f", 0.0072, 0.091, 0.5563], ["F", "8f", 0.1873, 0.1895, 0.3047], ["F", "8f", 0.2028, 0.5008, 0.1411]], "relaxed_in": "r²SCAN+rVV10", "starting_structure": "a guess, made by putting other elements into another crystal's structure, and relaxing or resizing it with learned potentials"}, "values": {"electron_mass_mₑ": "over 50", "electron_masses_by_direction_mₑ": {"along c": 18, "normal to the bc plane": "over 50", "along b": "over 50"}, "electron_density_of_states_mass_mₑ": 34, "effective_density_of_conduction_states_at_300_K_per_cm3": 4.9e+21, "conduction_bottom_at": "zone-boundary point k = (0, 1, 0)", "distance_to_the_next_conduction_band_eV": 0.0, "hole_mass_mₑ": 18, "hole_masses_by_direction_mₑ": {"at 13° from the normal to the bc plane": 8.1, "at 13° from c": 47, "along b": 47}, "hole_density_of_states_mass_mₑ": 26, "effective_density_of_valence_states_at_300_K_per_cm3": 3.2e+21, "valence_top_at": "Γ", "distance_to_the_next_valence_band_eV": 0.0}, "ground_state": {"method": "r²SCAN+rVV10", "program": "dft", "energy_above_hull_meV_per_atom": 0, "magnetic_order": "none"}, "notes_on_the_results": {"notes": ["The conduction band comes within 0.02 eV of its bottom at Γ too.", "Electrons, whose edge lies at the zone-boundary point k = (0, 1, 0): 18.0 mₑ along c, 670 normal to the bc plane and 1600 along b, with a harmonic mean of 52. Their band comes within 0.02 eV of that edge at Γ, where the gap counts as direct. Their density-of-states mass, with all bands and valleys, is 33.8 mₑ. At the edge's own wavevector, the next band lies 0.15 eV higher. Among the states within 0.1 eV of the edge, that vertical distance falls to zero."], "on_the_method": {"known_error": "We have no test on bands as narrow as its electrons' and holes', whose masses depend strongly on the functional, and whose real carriers often hop as small polarons."}}, "run_times": {"this_property": ["r²SCAN+rVV10 single point with band energies, 5 runs (30 atoms, 36 k-points): from 11 s (bands at 76 k-points) to 52 s (bands at 320 k-points) on 16 vCPUs (Intel Xeon), summing to 2.1 min.", "r²SCAN+rVV10 single point with band energies (30 atoms, 36 k-points, bands at 1 k-point): 13 s on 4 vCPUs (Intel Xeon).", "BoltzTraP2, band interpolation and Boltzmann transport (30 atoms, 12 bands, 444 irreducible k-points): 9 s on 4 vCPUs (AMD EPYC).", "Together these used 35 vCPU-minutes."]}}